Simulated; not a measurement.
{"material": "I-42d AgAlTe₂(110) on P2₁/m HfS₃(001)", "family": "junctions of semiconductors and insulators", "design": {"substrate": "HfS3", "film": "AgAlTe2", "fit": 1}, "method": "One abrupt interface between two stoichiometric slabs in vacuum, at 0 K, with the film strained to the substrate. Indices are on the axes of each space group's standard setting. Each crystal was relaxed beforehand in r²SCAN+rVV10 in VASP. The learned potential PET-MAD ranked its faces and endings, and with D3 chose the arrangement, and but for magnetic metals and some other magnets set the film's thinning and inner displacements and each slab's far face, which DFT holds as they are. r²SCAN+rVV10 in our DFT code (PAW, 480 eV, dipole correction) relaxed up to 6 Å on each side of the interface, and the same atoms of each slab alone, for up to three pairs of endings. The values are those of the pair with the highest work of separation less the cost of its two cuts, which is the potential's less what the bare slabs gain in DFT. Band edges are those of the unstrained bulk crystals in HSE06, plus any spin–orbit shift from r²SCAN in VASP, lined up by the atoms' potentials in each slab's middle, and followed to the interface along any field there.", "check_against_measurements": {"summary": "The valence offsets were compared with published measurements on 103 pairs, whatever face was measured, and the conduction offsets on 40, many of them derived from measured gaps. They were 0.91 and 0.93 eV off (root mean square). Half of the valence offsets were within 0.38 eV, but 19 missed by over 1 eV, and the worst by 3.9 eV. Sorted afterwards, those with a face that is said to be made neutral by a partly filled plane, or with a warning of a field, did no better than predicting no change, and those with a gap of over 6 eV were about 1.2 eV off. The work and the dipole are unchecked. About a fifth of the library was added after this comparison: most of its magnets, ordered alloys and semimetals, every crystal of over 24 atoms, and those with Pr, Nd or a noble gas.", "properties": {"valence offset": {"bar": "missed, with a mean error in a change of 0.92 eV, against a bar of 0.35 and 1.76 for predicting no change", "least_change_taken_as_resolved": "0.95 eV"}, "conduction offset": {"bar": "missed, with a mean error in a change of 0.70 eV, against a bar of 0.35 and 1.42 for predicting no change", "least_change_taken_as_resolved": "0.95 eV"}}}, "known_limit": "Our DFT code often warns that a k-mesh, which is shifted off Γ, lacks the crystal's symmetry. For 107 bulk crystals with that warning, the HSE06 gaps were within 0.1 eV of VASP's. Its effect on the slabs is untested.", "warnings": ["Nothing tests how far the two crystals would react in time, or whether this interface could be grown. Other faces, endings or oxygen contents can give very different values."], "substrate": {"formula": "HfS3", "space_group": "P2_1/m", "lattice_lengths_A": [5.096, 3.591, 8.996], "face": "(001)", "cells_in_the_ending": 1, "outer_planes_before_relaxing": "S₂, Hf at 1.6 Å, S at 2.5 Å", "on_the_relaxed_bare_face": "each element's outermost atom lies at a depth of 0.0 Å for S and 1.6 Å for Hf", "hse06_gap_eV": 1.94, "r2scan_rvv10_gap_without_spin_orbit_coupling_eV": 1.41, "spin_orbit_coupling_included": true, "bare_ionisation_energy_eV": 6.54, "bare_electron_affinity_eV": 4.6}, "film": {"formula": "AgAlTe2", "space_group": "I-42d", "lattice_lengths_A": [6.338, 6.338, 12.03], "face": "(110)", "cells_in_the_ending": 1, "outer_planes_before_relaxing": "AgAlTe₂, AgAlTe₂ at 2.3 Å", "on_the_relaxed_bare_face": "each element's outermost atom lies at a depth of 0.0 Å for Te, 1.3 Å for Ag and 1.3 Å for Al", "note": "The lattice lengths are the unstrained crystal's, and the bare levels the strained film's.", "hse06_gap_eV": 1.96, "r2scan_rvv10_gap_without_spin_orbit_coupling_eV": 1.71, "spin_orbit_coupling_included": true, "bare_ionisation_energy_eV": 5.54, "bare_electron_affinity_eV": 3.58}, "fit": "2 cells of AgAlTe₂(110) on 6 of HfS₃(001), with [1-10] along [1-20], in 109.8 Å² and 216 atoms; the film is strained by +3.6% and −1.8% in the plane and −1.2% along its normal", "values": {"valence_offset_eV": 1.02, "conduction_offset_eV": 1.04, "work_of_separation_J_per_m2": 0.2, "shortest_distance_across_A": 3.63, "interface_dipole_eV": 0.02, "alignment": "staggered (type II), with the lower conduction edge in HfS₃ and the higher valence edge in AgAlTe₂"}, "standard_errors": {}, "definitions": {"valence_offset_eV": "The film's valence edge less the substrate's.", "conduction_offset_eV": "The film's conduction edge less the substrate's.", "work_of_separation_J_per_m2": "The energy to part the interface into two relaxed slabs, with the film still strained.", "shortest_distance_across_A": "The shortest distance between an atom of the substrate and one of the film.", "interface_dipole_eV": "How far joining raises the film's levels against the substrate's, from where a common vacuum level puts them."}, "search": ["the learned potential PET-MAD, with D3's dispersion, relaxed 32 placings, and has a work of separation of 0.20 J/m² for this one", "HfS₃ ends, before relaxing and in one cell of its face, in S₂, Hf at 1.6 Å, S at 2.5 Å", "AgAlTe₂ ends, before relaxing and in one cell of its face, in AgAlTe₂, AgAlTe₂ at 2.3 Å"], "other_endings": [], "bonding": "shortest distance across 3.63 Å (Te–S, the film's atom first); contacts within 1.17 times their covalent radii and 0.7 Å of both atoms' shortest: none", "structure": {"cell_A": [[7.182, 5.096, 0.0], [-7.182, 10.191, 0.0], [0.0, 0.0, 60.48]], "symbols": "S S Hf S S Hf S S S S Hf S S Hf S S S S Hf S S Hf S S S S Hf S S Hf S S S S Hf S S Hf S S S S Hf S S Hf S S S S Hf S S Hf S S S S Hf S S Hf S S S S Hf S S Hf S S S S Hf S S Hf S S S S Hf S S Hf S S S S Hf S S Hf S S S S Hf S S Hf S S S S Hf S S Hf S S S S Hf S S Hf S S S S Hf S S Hf S S S S Hf S S Hf S S S S Hf S S Hf S S Te Ag Al Te Te Ag Al Te Te Ag Al Te Te Ag Al Te Te Ag Al Te Te Ag Al Te Te Ag Al Te Te Ag Al Te Te Ag Al Te Te Ag Al Te Te Ag Al Te Te Ag Al Te Te Ag Al Te Te Ag Al Te Te Ag Al Te Te Ag Al Te Te Ag Al Te Te Ag Al Te", "substrate_atoms": 144, "positions_from_the_learned_potential_A": [[-2.69, 10.03, 7.53], [-2.7, 7.01, 7.54], [-0.9, 5.97, 9.09], [-0.9, 8.52, 9.99], [-2.69, 5.97, 10.94], [-2.69, 8.52, 11.84], [-0.9, 7.48, 13.38], [-0.9, 9.55, 13.4], [-2.69, 6.12, 16.44], [-2.69, 8.19, 16.45], [-0.9, 7.15, 18.0], [-0.9, 9.7, 18.9], [-2.69, 7.15, 19.85], [-2.69, 9.7, 20.75], [-0.9, 8.65, 22.3], [-0.9, 5.63, 22.31], [-2.69, 7.3, 25.36], [-2.69, 9.37, 25.37], [-0.9, 8.33, 26.92], [-0.9, 5.78, 27.81], [-2.69, 8.33, 28.76], [-2.7, 5.78, 29.65], [-0.89, 9.84, 31.23], [-0.92, 6.83, 31.18], [4.49, 4.94, 7.53], [-2.7, 12.11, 7.54], [-0.9, 11.07, 9.09], [-0.9, 13.62, 9.99], [-2.69, 11.07, 10.94], [4.49, 3.42, 11.84], [-0.9, 12.57, 13.38], [-0.9, 14.64, 13.4], [-2.69, 11.22, 16.44], [-2.69, 13.29, 16.45], [-0.9, 12.25, 18.0], [6.28, 4.6, 18.9], [-2.69, 12.24, 19.85], [4.49, 4.6, 20.75], [-0.9, 13.75, 22.3], [-0.9, 10.73, 22.31], [-2.69, 12.39, 25.36], [4.49, 4.28, 25.37], [-0.9, 13.42, 26.92], [-0.89, 10.88, 27.82], [4.49, 3.23, 28.76], [-2.69, 10.88, 29.66], [6.27, 4.74, 31.19], [-0.9, 11.92, 31.21], [0.9, 4.94, 7.53], [0.89, 1.92, 7.54], [-4.49, 11.07, 9.09], [2.69, 3.43, 9.99], [0.9, 0.87, 10.94], [0.9, 3.42, 11.84], [2.69, 2.38, 13.38], [2.69, 4.45, 13.4], [0.9, 1.02, 16.44], [0.9, 3.1, 16.45], [2.69, 2.05, 18.0], [2.69, 4.6, 18.9], [0.9, 2.05, 19.85], [0.9, 4.6, 20.75], [2.69, 3.56, 22.3], [-4.49, 10.73, 22.31], [0.9, 2.2, 25.36], [0.9, 4.28, 25.37], [2.69, 3.23, 26.92], [-4.49, 10.88, 27.82], [0.9, 3.23, 28.77], [0.9, 0.69, 29.66], [2.7, 4.74, 31.2], [-4.49, 11.91, 31.23], [0.9, 10.03, 7.53], [0.89, 7.01, 7.54], [2.69, 5.97, 9.09], [2.69, 8.52, 9.99], [0.9, 5.97, 10.94], [0.9, 8.52, 11.84], [2.69, 7.48, 13.38], [2.69, 9.55, 13.4], [0.9, 6.12, 16.44], [0.9, 8.19, 16.45], [2.69, 7.15, 18.0], [2.69, 9.7, 18.9], [0.9, 7.15, 19.85], [0.9, 9.7, 20.75], [2.69, 8.65, 22.3], [2.69, 5.63, 22.31], [0.9, 7.3, 25.36], [0.9, 9.37, 25.37], [2.69, 8.33, 26.92], [2.69, 5.78, 27.81], [0.9, 8.33, 28.76], [0.9, 5.78, 29.65], [2.69, 9.83, 31.23], [2.7, 6.82, 31.21], [-6.28, 10.03, 7.53], [0.89, 12.11, 7.54], [2.69, 11.07, 9.09], [-4.49, 8.52, 9.99], [0.9, 11.07, 10.94], [0.9, 13.61, 11.84], [-4.49, 7.48, 13.38], [-4.49, 9.55, 13.4], [0.9, 11.22, 16.44], [0.9, 13.29, 16.45], [-4.49, 7.15, 18.0], [-4.49, 9.7, 18.9], [0.9, 12.24, 19.85], [-6.28, 9.7, 20.75], [-4.49, 8.65, 22.3], [2.69, 10.73, 22.31], [0.9, 12.39, 25.36], [-6.28, 9.37, 25.37], [-4.49, 8.33, 26.92], [2.69, 10.88, 27.82], [0.9, 13.42, 28.77], [0.9, 10.87, 29.67], [-4.48, 9.83, 31.2], [-4.48, 6.81, 31.23], [-2.69, 4.94, 7.53], [4.48, 7.01, 7.54], [6.28, 5.97, 9.09], [-0.9, 3.43, 9.99], [4.49, 5.97, 10.94], [4.49, 8.52, 11.84], [-0.9, 2.38, 13.38], [-0.9, 4.45, 13.4], [4.49, 6.12, 16.44], [4.49, 8.19, 16.45], [-0.9, 2.05, 18.0], [-0.9, 4.6, 18.9], [4.49, 7.15, 19.85], [-2.69, 4.6, 20.75], [-0.9, 3.56, 22.3], [6.28, 5.63, 22.31], [4.49, 7.3, 25.36], [-2.69, 4.28, 25.37], [-0.9, 3.23, 26.92], [6.29, 5.78, 27.81], [4.49, 8.33, 28.76], [4.49, 5.79, 29.65], [-0.89, 4.75, 31.2], [-0.9, 1.72, 31.23], [-2.64, 11.42, 52.95], [-4.99, 11.0, 51.67], [-1.65, 13.34, 51.68], [0.85, 13.7, 52.3], [4.46, 5.07, 50.26], [-2.0, 10.49, 50.43], [1.83, 4.94, 50.15], [0.83, 10.16, 50.02], [0.91, 13.93, 48.05], [-1.86, 13.89, 47.97], [-5.45, 11.34, 47.97], [-2.82, 11.3, 47.88], [0.77, 10.02, 45.85], [1.73, 4.97, 45.75], [-1.86, 10.07, 45.76], [4.5, 5.02, 45.67], [-2.68, 11.38, 43.63], [-5.45, 11.35, 43.54], [-1.86, 13.89, 43.55], [0.77, 13.84, 43.45], [4.36, 4.92, 41.42], [-1.86, 10.07, 41.32], [1.73, 4.97, 41.33], [0.91, 10.11, 41.25], [0.89, 13.96, 39.21], [-1.9, 13.89, 39.07], [-5.43, 11.36, 39.13], [-2.82, 11.26, 39.03], [0.77, 10.11, 37.07], [1.41, 5.17, 36.74], [-1.85, 9.97, 36.91], [4.36, 4.98, 36.76], [-2.49, 11.3, 34.76], [-5.2, 10.91, 35.28], [-1.32, 13.53, 35.42], [0.84, 13.81, 34.19], [-2.64, 3.78, 52.95], [2.19, 8.45, 51.67], [-1.65, 5.7, 51.68], [0.85, 6.05, 52.3], [-2.72, 7.61, 50.26], [-2.0, 2.85, 50.43], [1.83, 12.59, 50.15], [0.83, 2.51, 50.02], [0.91, 6.29, 48.05], [-1.86, 6.25, 47.97], [1.73, 8.79, 47.97], [4.36, 8.75, 47.88], [0.77, 2.37, 45.85], [1.73, 12.61, 45.75], [5.32, 7.52, 45.76], [-2.68, 7.57, 45.67], [4.5, 8.84, 43.63], [1.73, 8.8, 43.54], [-1.86, 6.25, 43.55], [0.77, 6.2, 43.45], [-2.83, 7.47, 41.42], [5.32, 7.52, 41.32], [1.73, 12.62, 41.33], [0.91, 2.47, 41.25], [0.89, 6.32, 39.22], [-1.9, 6.24, 39.08], [1.76, 8.82, 39.13], [4.37, 8.7, 39.01], [0.78, 2.43, 37.04], [1.37, 12.87, 36.7], [5.34, 7.43, 36.88], [-2.85, 7.53, 36.79], [-2.47, 3.67, 34.72], [2.02, 8.43, 35.32], [-1.35, 5.91, 35.41], [0.86, 6.22, 34.29]], "relaxed_positions_A": [[-2.69, 10.03, 7.53], [-2.7, 7.01, 7.54], [-0.9, 5.97, 9.09], [-0.9, 8.52, 9.99], [-2.69, 5.97, 10.94], [-2.69, 8.52, 11.84], [-0.9, 7.48, 13.38], [-0.9, 9.55, 13.4], [-2.69, 6.12, 16.44], [-2.69, 8.19, 16.45], [-0.9, 7.15, 18.0], [-0.9, 9.7, 18.9], [-2.69, 7.15, 19.85], [-2.69, 9.7, 20.75], [-0.9, 8.65, 22.3], [-0.9, 5.63, 22.31], [-2.69, 7.3, 25.36], [-2.69, 9.37, 25.37], [-0.9, 8.33, 26.92], [-0.9, 5.78, 27.81], [-2.69, 8.33, 28.77], [-2.7, 5.77, 29.67], [-0.9, 9.84, 31.26], [-0.91, 6.83, 31.2], [4.49, 4.94, 7.53], [-2.7, 12.11, 7.54], [-0.9, 11.07, 9.09], [-0.9, 13.62, 9.99], [-2.69, 11.07, 10.94], [4.49, 3.42, 11.84], [-0.9, 12.57, 13.38], [-0.9, 14.64, 13.4], [-2.69, 11.22, 16.44], [-2.69, 13.29, 16.45], [-0.9, 12.25, 18.0], [6.28, 4.6, 18.9], [-2.69, 12.24, 19.85], [4.49, 4.6, 20.75], [-0.9, 13.75, 22.3], [-0.9, 10.73, 22.31], [-2.69, 12.39, 25.36], [4.49, 4.28, 25.37], [-0.9, 13.42, 26.92], [-0.9, 10.88, 27.83], [4.49, 3.23, 28.77], [-2.69, 10.88, 29.68], [6.27, 4.73, 31.2], [-0.9, 11.92, 31.22], [0.9, 4.94, 7.53], [0.89, 1.92, 7.54], [-4.49, 11.07, 9.09], [2.69, 3.43, 9.99], [0.9, 0.87, 10.94], [0.9, 3.42, 11.84], [2.69, 2.38, 13.38], [2.69, 4.45, 13.4], [0.9, 1.02, 16.44], [0.9, 3.1, 16.45], [2.69, 2.05, 18.0], [2.69, 4.6, 18.9], [0.9, 2.05, 19.85], [0.9, 4.6, 20.75], [2.69, 3.56, 22.3], [-4.49, 10.73, 22.31], [0.9, 2.2, 25.36], [0.9, 4.28, 25.37], [2.69, 3.23, 26.92], [-4.49, 10.88, 27.83], [0.9, 3.23, 28.77], [0.9, 0.69, 29.68], [2.7, 4.75, 31.23], [-4.49, 11.91, 31.26], [0.9, 10.03, 7.53], [0.89, 7.01, 7.54], [2.69, 5.97, 9.09], [2.69, 8.52, 9.99], [0.9, 5.97, 10.94], [0.9, 8.52, 11.84], [2.69, 7.48, 13.38], [2.69, 9.55, 13.4], [0.9, 6.12, 16.44], [0.9, 8.19, 16.45], [2.69, 7.15, 18.0], [2.69, 9.7, 18.9], [0.9, 7.15, 19.85], [0.9, 9.7, 20.75], [2.69, 8.65, 22.3], [2.69, 5.63, 22.31], [0.9, 7.3, 25.36], [0.9, 9.37, 25.37], [2.69, 8.33, 26.92], [2.69, 5.78, 27.82], [0.9, 8.33, 28.77], [0.9, 5.78, 29.67], [2.69, 9.83, 31.25], [2.69, 6.83, 31.22], [-6.28, 10.03, 7.53], [0.89, 12.11, 7.54], [2.69, 11.07, 9.09], [-4.49, 8.52, 9.99], [0.9, 11.07, 10.94], [0.9, 13.61, 11.84], [-4.49, 7.48, 13.38], [-4.49, 9.55, 13.4], [0.9, 11.22, 16.44], [0.9, 13.29, 16.45], [-4.49, 7.15, 18.0], [-4.49, 9.7, 18.9], [0.9, 12.24, 19.85], [-6.28, 9.7, 20.75], [-4.49, 8.65, 22.3], [2.69, 10.73, 22.31], [0.9, 12.39, 25.36], [-6.28, 9.37, 25.37], [-4.49, 8.33, 26.92], [2.69, 10.88, 27.82], [0.9, 13.42, 28.77], [0.9, 10.88, 29.69], [-4.48, 9.83, 31.22], [-4.48, 6.82, 31.24], [-2.69, 4.94, 7.53], [4.48, 7.01, 7.54], [6.28, 5.97, 9.09], [-0.9, 3.43, 9.99], [4.49, 5.97, 10.94], [4.49, 8.52, 11.84], [-0.9, 2.38, 13.38], [-0.9, 4.45, 13.4], [4.49, 6.12, 16.44], [4.49, 8.19, 16.45], [-0.9, 2.05, 18.0], [-0.9, 4.6, 18.9], [4.49, 7.15, 19.85], [-2.69, 4.6, 20.75], [-0.9, 3.56, 22.3], [6.28, 5.63, 22.31], [4.49, 7.3, 25.36], [-2.69, 4.28, 25.37], [-0.9, 3.23, 26.92], [6.29, 5.78, 27.82], [4.49, 8.33, 28.77], [4.49, 5.79, 29.67], [-0.89, 4.75, 31.22], [-0.9, 1.72, 31.25], [-2.62, 11.42, 52.96], [-4.98, 10.99, 51.68], [-1.64, 13.34, 51.69], [0.87, 13.69, 52.31], [4.48, 5.06, 50.28], [-1.99, 10.48, 50.45], [1.84, 4.94, 50.16], [0.84, 10.15, 50.03], [0.93, 13.93, 48.06], [-1.84, 13.89, 47.98], [-5.44, 11.34, 47.98], [-2.81, 11.29, 47.89], [0.78, 10.01, 45.86], [1.74, 4.97, 45.76], [-1.85, 10.06, 45.77], [4.51, 5.01, 45.68], [-2.66, 11.38, 43.64], [-5.43, 11.34, 43.56], [-1.85, 13.88, 43.56], [0.78, 13.84, 43.46], [4.37, 4.91, 41.43], [-1.85, 10.06, 41.33], [1.74, 4.97, 41.34], [0.92, 10.11, 41.26], [0.89, 13.96, 39.22], [-1.9, 13.9, 39.07], [-5.43, 11.36, 39.14], [-2.8, 11.26, 39.03], [0.78, 10.1, 37.06], [1.44, 5.16, 36.76], [-1.85, 9.99, 36.9], [4.36, 4.99, 36.77], [-2.51, 11.29, 34.74], [-5.2, 10.88, 35.29], [-1.34, 13.53, 35.41], [0.84, 13.79, 34.21], [-2.62, 3.77, 52.96], [2.2, 8.44, 51.68], [-1.64, 5.69, 51.69], [0.87, 6.05, 52.31], [-2.71, 7.61, 50.28], [-1.99, 2.84, 50.45], [1.84, 12.58, 50.16], [0.84, 2.51, 50.03], [0.93, 6.28, 48.06], [-1.84, 6.24, 47.98], [1.74, 8.79, 47.98], [4.37, 8.74, 47.89], [0.78, 2.37, 45.86], [1.74, 12.61, 45.76], [5.33, 7.51, 45.77], [-2.67, 7.56, 45.68], [4.52, 8.83, 43.64], [1.75, 8.79, 43.56], [-1.85, 6.24, 43.56], [0.78, 6.19, 43.46], [-2.81, 7.46, 41.43], [5.33, 7.51, 41.33], [1.74, 12.61, 41.34], [0.92, 2.46, 41.26], [0.9, 6.32, 39.23], [-1.9, 6.24, 39.08], [1.76, 8.81, 39.13], [4.39, 8.7, 39.02], [0.79, 2.42, 37.04], [1.39, 12.87, 36.71], [5.34, 7.44, 36.89], [-2.86, 7.54, 36.8], [-2.49, 3.67, 34.72], [2.02, 8.42, 35.31], [-1.37, 5.91, 35.44], [0.85, 6.21, 34.32]], "largest_force_eV_per_A": 0.021}, "run_times": ["structure search with the learned potential PET-MAD and D3 (216 atoms): 387 s on 16 vCPUs (AMD EPYC).", "r²SCAN+rVV10 potentials and edges of a bulk crystal in our DFT code, 2 runs (8 atoms): 5 to 7 s each on 16 vCPUs (AMD EPYC, Intel Xeon).", "HSE06 band edges of a bulk crystal in our DFT code, 2 runs (8 atoms): 13 to 17 s each on 16 vCPUs (AMD EPYC, Intel Xeon).", "r²SCAN+rVV10 relaxation of a slab in our DFT code, 3 runs (72 to 216 atoms): 112 to 559 s each on 16 vCPUs (Intel Xeon).", "r²SCAN+rVV10 single point of a slab in our DFT code, 3 runs (72 to 216 atoms): 87 to 1,958 s each on 16 vCPUs (Intel Xeon)."]}